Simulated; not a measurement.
{"formula": "Cm2AsSe", "space_group": "R-3m", "property": "magnetic ground state among collinear orders", "method": {"name": "r²SCAN+rVV10", "program": "dft", "known_error": "On compounds of Ce, Yb and the actinides in our tests, it told rightly whether a magnet has a net moment or is an antiferromagnet in 29 of 41, and gave moments to 30 of 43 that have no magnetic order."}, "notes": ["The moments are spins alone, and a site's is that within a sphere whose radius is about 0.4 of its atom's shortest bond.", "The values with spin–orbit coupling rest on a further run, with no atom moved and the spins started along c. All the others leave it out.", "Nearly all the compounds of Cm from which the hull is built are copies of like elements' compounds, so a missing competing phase is likelier than usual."], "caution": "Some of these results are doubtful; see the notes after them.", "structure": {"cell": {"a": 4.161, "c": 20.32}, "sites": [["Cm", "6c", 0, 0, 0.2531], ["As", "3a", 0, 0, 0], ["Se", "3b", 0, 0, 0.5]], "relaxed_in": "r²SCAN+rVV10", "starting_structure": "a guess, made by putting other elements into another crystal's structure, with its cell estimated from like compounds, by learned potentials and a fit to DFT's volumes"}, "values": {"magnetic_order": "antiferromagnetic", "kind_of_order_is_decided_in_this_method": true, "net_moment_μB_per_formula_unit": 0.0, "site_moments_μB": {"Cm": [6.77, -6.77]}, "with_spin_orbit": {"sizes_of_spin_moments_μB": {"Cm": 6.6}}, "without_it_on_the_same_k_points": {"sizes_of_spin_moments_μB": {"Cm": 6.77}}, "list_of_orders": [{"order": "the ground state's order (spins opposed in 1/3 of the Cm–Cm pairs at 4.05 Å, 1/3 at 4.28 Å and all at 5.96 Å)", "energy_meV_per_magnetic_atom": -46}, {"order": "spins opposed in all of the Cm–Cm pairs at 4.05 Å, all at 4.28 Å and all at 5.96 Å", "energy_meV_per_magnetic_atom": -43}, {"order": "spins opposed in 1/3 of the Cm–Cm pairs at 4.05 Å, 2/3 at 4.28 Å and none at 5.96 Å", "energy_meV_per_magnetic_atom": -38}, {"order": "spins opposed in 2/3 of the Cm–Cm pairs at 4.05 Å, 1/3 at 4.28 Å and all at 5.96 Å", "energy_meV_per_magnetic_atom": -33}, {"order": "parallel spins", "energy_meV_per_magnetic_atom": 0}]}, "ground_state": {"method": "r²SCAN+rVV10", "program": "dft", "energy_above_hull_meV_per_atom": 0}, "notes_on_the_results": {"notes": ["By their coarse meshes of k-points, the list's energies can be several meV off.", "Spins are opposed in 1/3 of the Cm–Cm pairs at 4.05 Å and in 2/3 at 4.16 Å. The spins form alternating (012) layers, 3.4 Å apart. The pairs that Se bridges at over 140° are Cm–Se–Cm at 5.95 Å (180°), all opposed.", "This is the lowest state found from eight collinear starts. The list's distances and energies, per Cm, are from rougher runs with fewer k-points, on the structure relaxed from parallel spins. With the two compared states relaxed and with the full k-points, this state lies 49 meV per Cm below parallel spins. The list leaves out further states, from −24 up.", "In its magnetic order, a distortion strains the crystal by up to 0.5%, which is averaged out in the structure that is given.", "r²SCAN+rVV10 can choose the wrong magnetic order in a metal."]}}